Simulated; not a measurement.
{"material": "Pnma Sr₂Si(100) on C2/c ZnSiO₃(100)", "family": "junctions of semiconductors and insulators", "design": {"substrate": "ZnSiO3", "film": "Sr2Si", "fit": 1}, "method": "One abrupt interface between two stoichiometric slabs in vacuum, at 0 K, with the film strained to the substrate. Indices are on the axes of each space group's standard setting. Each crystal was relaxed beforehand in r²SCAN+rVV10 in VASP. The learned potential PET-MAD ranked its faces and endings, and with D3 chose the arrangement, and but for magnetic metals and some other magnets set the film's thinning and inner displacements and each slab's far face, which DFT holds as they are. r²SCAN+rVV10 in our DFT code (PAW, 480 eV, dipole correction) relaxed up to 6 Å on each side of the interface, and the same atoms of each slab alone, for up to three pairs of endings. The values are those of the pair with the highest work of separation less the cost of its two cuts, which is the potential's less what the bare slabs gain in DFT. That pair's bare substrate is then looked up in a table, made once beforehand, of the slabs that this library's calculations relaxed for the same cut of that face. The lowest in the same cell and on the same k-mesh is taken, unless one on another mesh, or in a smaller cell that tiles this one, is clearly lower. Any with more paired anions is passed over. The table's slab is run as it stands, in this cell and on this k-mesh, and here it's 0.21 J/m² lower than the search's own. So the work of separation, the substrate's bare levels and the dipole are that slab's. The bare film is the search's own, and may not be its lowest. The field that carries the joined cell's band edges to the interface is still fitted with the search's own slab. Band edges are those of the unstrained bulk crystals in HSE06, plus any spin–orbit shift, lined up by the atoms' potentials in each slab's middle, and followed to the interface along any field there. The spin–orbit shifts of ZnSiO₃ and Sr₂Si are from r²SCAN in VASP.", "check_against_measurements": {"summary": "The valence offsets were compared with published measurements on 103 pairs, whatever face was measured, and the conduction offsets on 40, many of them derived from measured gaps. They were 0.91 and 0.93 eV off (root mean square). Half of the valence offsets were within 0.38 eV, but 19 missed by over 1 eV, and the worst by 3.9 eV. Sorted afterwards, those with a face that is said to be made neutral by a partly filled plane, or with a warning of a field, did no better than predicting no change, and those with a gap of over 6 eV were about 1.2 eV off. The work and the dipole are unchecked. About a fifth of the library was added after this comparison: most of its magnets, ordered alloys and semimetals, every crystal of over 24 atoms, and those with Pr, Nd or a noble gas.", "properties": {"valence offset": {"bar": "missed, with a mean error in a change of 0.92 eV, against a bar of 0.35 and 1.76 for predicting no change", "least_change_taken_as_resolved": "0.95 eV"}, "conduction offset": {"bar": "missed, with a mean error in a change of 0.70 eV, against a bar of 0.35 and 1.42 for predicting no change", "least_change_taken_as_resolved": "0.95 eV"}}}, "warnings": ["Nothing tests how far the two crystals would react in time, or whether this interface could be grown. Other faces, endings or oxygen contents can give very different values."], "caution": "Some of these results are doubtful; see the notes after them.", "substrate": {"formula": "ZnSiO3", "space_group": "C2/c", "lattice_lengths_A": [9.714, 9.108, 5.284], "face": "(100)", "cells_in_the_ending": 1, "outer_planes_before_relaxing": "Zn₂, O₆ at 1.2 Å, Si₂ at 1.8 Å, Si₂ at 2.8 Å (the cut goes through a plane of Zn₄, and leaves it partly filled, with Zn₂)", "on_the_relaxed_bare_face": "each element's outermost atom lies at a depth of 0.0 Å for Zn, 0.3 Å for O and 1.0 Å for Si", "hse06_gap_eV": 5.55, "r2scan_rvv10_gap_without_spin_orbit_coupling_eV": 4.15, "spin_orbit_coupling_included": true, "bare_ionisation_energy_eV": 7.52, "bare_electron_affinity_eV": 1.97}, "film": {"formula": "Sr2Si", "space_group": "Pnma", "lattice_lengths_A": [8.091, 5.12, 9.56], "face": "(100)", "cells_in_the_ending": 1, "outer_planes_before_relaxing": "Sr, Sr at 1.1 Å, Si₂ at 1.9 Å, Sr at 2.7 Å", "on_the_relaxed_bare_face": "each element's outermost atom lies at a depth of 0.0 Å for Sr and 1.2 Å for Si", "note": "The lattice lengths are the unstrained crystal's, and the bare levels the strained film's.", "hse06_gap_eV": 0.79, "r2scan_rvv10_gap_without_spin_orbit_coupling_eV": 0.59, "spin_orbit_coupling_included": true, "bare_ionisation_energy_eV": 2.37, "bare_electron_affinity_eV": 1.58}, "fit": "1 cell of Sr₂Si(100) on 1 of ZnSiO₃(100), with [010] along [001], in 48.1 Å² and 116 atoms; the film is strained by +3.2% and −4.7% in the plane and +1.0% along its normal", "values": {"valence_offset_eV": 4.34, "conduction_offset_eV": -0.42, "work_of_separation_J_per_m2": 2.49, "shortest_distance_across_A": 2.35, "interface_dipole_eV": -0.81, "alignment": "straddling (type I), with the lower conduction edge in Sr₂Si and the higher valence edge in Sr₂Si"}, "standard_errors": {}, "definitions": {"valence_offset_eV": "The film's valence edge less the substrate's.", "conduction_offset_eV": "The film's conduction edge less the substrate's.", "work_of_separation_J_per_m2": "The energy to part the interface into two relaxed slabs, with the film still strained.", "shortest_distance_across_A": "The shortest distance between an atom of the substrate and one of the film.", "interface_dipole_eV": "How far joining raises the film's levels against the substrate's, from where a common vacuum level puts them."}, "search": ["the learned potential PET-MAD, with D3's dispersion, relaxed 32 placings, and has a work of separation of 2.81 J/m² for this one, against its own bare slabs", "ZnSiO₃ ends, before relaxing and in one cell of its face, in Zn₂, O₆ at 1.2 Å, Si₂ at 1.8 Å, Si₂ at 2.8 Å (the cut goes through a plane of Zn₄, and leaves it partly filled, with Zn₂)", "Sr₂Si ends, before relaxing and in one cell of its face, in Sr, Sr at 1.1 Å, Si₂ at 1.9 Å, Sr at 2.7 Å"], "other_endings": [], "bonding": "shortest distance across 2.35 Å (Si–Zn, the film's atom first); contacts within 1.17 times their covalent radii and 0.7 Å of both atoms' shortest: Si–Zn 4.2 per nm² at 2.35–2.46 Å, Sr–O 14.5 per nm² at 2.42–2.61 Å, Sr–Zn 2.1 per nm² at 2.95 Å", "structure": {"cell_A": [[5.284, 0.0, 0.0], [0.0, 9.108, 0.0], [0.0, 0.0, 56.0]], "symbols": "Zn Zn O O O O O O Si Si Si Si O O O O O O Zn Zn Zn Zn O O O O O O Si Si Si Si O O O O O O Zn Zn Zn Zn O O O O O O Si Si Si Si O O O O O O Zn Zn Zn Zn O O O O O O Si Si Si Si O O O O O O Zn Zn Sr Sr Si Si Sr Sr Sr Sr Si Si Sr Sr Sr Sr Si Si Sr Sr Sr Sr Si Si Sr Sr Sr Sr Si Si Sr Sr Sr Sr Si Si Sr Sr", "substrate_atoms": 80, "positions_from_the_learned_potential_A": [[5.17, 0.92, 7.27], [0.04, 6.56, 7.6], [0.85, 2.44, 7.6], [3.46, 6.56, 7.56], [3.38, 0.82, 7.74], [0.7, 8.33, 7.8], [4.05, 4.09, 7.88], [1.33, 5.0, 7.84], [0.3, 3.71, 8.32], [2.95, 5.25, 8.3], [3.31, 0.79, 9.32], [0.71, 8.4, 9.44], [4.83, 0.36, 9.89], [2.2, 8.81, 9.9], [0.36, 3.78, 9.96], [2.96, 5.3, 9.94], [2.93, 2.17, 10.09], [0.28, 6.93, 9.99], [1.37, 5.46, 11.13], [4.0, 3.56, 11.1], [1.35, 2.39, 11.09], [3.98, 6.66, 11.07], [2.46, 6.9, 12.21], [5.1, 2.2, 12.21], [4.99, 5.33, 12.23], [2.35, 3.78, 12.23], [0.68, 8.85, 12.4], [3.32, 0.26, 12.4], [2.15, 8.33, 12.89], [4.79, 0.77, 12.89], [4.99, 5.33, 13.86], [2.35, 3.78, 13.86], [1.17, 4.81, 14.35], [3.81, 4.3, 14.35], [2.14, 8.34, 14.52], [4.78, 0.77, 14.52], [4.68, 6.76, 14.54], [2.04, 2.35, 14.54], [3.12, 0.95, 15.64], [0.48, 8.16, 15.64], [3.12, 6.95, 15.64], [0.48, 2.15, 15.64], [4.2, 2.35, 16.75], [1.56, 6.76, 16.75], [1.45, 0.77, 16.76], [4.09, 8.34, 16.76], [2.42, 4.3, 16.93], [5.07, 4.81, 16.93], [3.89, 3.78, 17.43], [1.25, 5.33, 17.43], [1.45, 0.77, 18.39], [4.09, 8.33, 18.39], [2.91, 0.26, 18.89], [0.27, 8.85, 18.89], [3.88, 3.76, 19.06], [1.24, 5.35, 19.06], [1.12, 2.17, 19.13], [3.76, 6.93, 19.12], [4.85, 5.51, 20.12], [2.2, 3.61, 20.1], [4.79, 2.33, 20.17], [2.17, 6.77, 20.18], [0.65, 6.94, 21.34], [3.27, 2.29, 21.37], [3.18, 5.29, 21.23], [0.53, 3.8, 21.21], [4.38, 9.09, 21.62], [1.75, 0.15, 21.85], [0.44, 8.33, 22.14], [3.15, 0.9, 22.2], [3.19, 5.32, 22.83], [0.55, 3.69, 22.81], [4.61, 4.67, 23.4], [1.94, 4.38, 23.4], [0.25, 8.14, 23.76], [3.24, 1.02, 23.85], [2.94, 6.72, 23.53], [0.35, 2.28, 23.5], [3.74, 8.12, 24.68], [4.22, 2.55, 24.96], [3.01, 2.27, 48.73], [3.01, 7.55, 48.24], [0.37, 0.44, 47.52], [3.01, 4.87, 46.94], [0.37, 3.45, 46.37], [0.37, 7.04, 45.37], [3.02, 1.15, 45.01], [3.01, 4.83, 43.81], [0.37, 3.24, 43.16], [3.01, 7.8, 43.01], [0.37, 0.27, 42.3], [0.37, 5.72, 41.19], [3.01, 2.45, 40.9], [3.01, 7.9, 39.79], [0.37, 0.37, 39.08], [3.01, 4.92, 38.93], [0.37, 3.35, 38.21], [0.36, 7.01, 37.1], [3.01, 1.17, 36.82], [3.01, 4.82, 35.71], [0.37, 3.24, 34.99], [3.01, 7.8, 34.84], [0.37, 0.27, 34.13], [0.37, 5.72, 33.02], [3.01, 2.45, 32.73], [3.01, 7.9, 31.62], [0.37, 0.37, 30.91], [3.01, 4.92, 30.76], [0.38, 3.35, 30.09], [0.43, 7.17, 28.77], [3.23, 1.18, 28.59], [2.97, 4.71, 27.55], [0.2, 3.18, 26.97], [3.09, 7.72, 26.92], [1.26, 0.78, 25.19], [0.87, 6.12, 24.9]], "relaxed_positions_A": [[5.17, 0.92, 7.27], [0.04, 6.56, 7.6], [0.85, 2.44, 7.6], [3.46, 6.56, 7.56], [3.38, 0.82, 7.74], [0.7, 8.33, 7.8], [4.05, 4.09, 7.88], [1.33, 5.0, 7.84], [0.3, 3.71, 8.32], [2.95, 5.25, 8.3], [3.31, 0.79, 9.32], [0.71, 8.4, 9.44], [4.83, 0.36, 9.89], [2.2, 8.81, 9.9], [0.36, 3.78, 9.96], [2.96, 5.3, 9.94], [2.93, 2.17, 10.09], [0.28, 6.93, 9.99], [1.37, 5.46, 11.13], [4.0, 3.56, 11.1], [1.35, 2.39, 11.09], [3.98, 6.66, 11.07], [2.46, 6.9, 12.21], [5.1, 2.2, 12.21], [4.99, 5.33, 12.23], [2.35, 3.78, 12.23], [0.68, 8.85, 12.4], [3.32, 0.26, 12.4], [2.15, 8.33, 12.89], [4.79, 0.77, 12.89], [4.99, 5.33, 13.86], [2.35, 3.78, 13.86], [1.17, 4.81, 14.35], [3.81, 4.3, 14.35], [2.14, 8.34, 14.52], [4.78, 0.77, 14.52], [4.68, 6.76, 14.54], [2.04, 2.35, 14.54], [3.12, 0.95, 15.64], [0.48, 8.16, 15.64], [3.12, 6.95, 15.64], [0.48, 2.15, 15.64], [4.2, 2.35, 16.75], [1.56, 6.76, 16.75], [1.45, 0.77, 16.76], [4.09, 8.34, 16.76], [2.42, 4.3, 16.93], [5.07, 4.81, 16.93], [3.89, 3.78, 17.43], [1.25, 5.33, 17.43], [1.45, 0.77, 18.39], [4.09, 8.33, 18.39], [2.91, 0.26, 18.89], [0.27, 8.85, 18.89], [3.89, 3.75, 19.05], [1.24, 5.35, 19.05], [1.12, 2.18, 19.1], [3.77, 6.92, 19.1], [4.87, 5.53, 20.15], [2.22, 3.59, 20.14], [4.82, 2.36, 20.18], [2.2, 6.74, 20.19], [0.65, 6.94, 21.3], [3.28, 2.26, 21.34], [3.19, 5.27, 21.22], [0.55, 3.8, 21.23], [4.33, 9.03, 21.6], [1.7, 0.18, 21.78], [0.42, 8.32, 22.12], [3.12, 0.88, 22.17], [3.19, 5.34, 22.84], [0.55, 3.71, 22.84], [4.63, 4.73, 23.39], [1.96, 4.38, 23.41], [0.27, 8.13, 23.74], [3.21, 1.0, 23.81], [2.91, 6.76, 23.46], [0.31, 2.3, 23.51], [3.73, 8.12, 24.66], [4.19, 2.54, 24.98], [3.02, 2.3, 48.77], [3.02, 7.59, 48.27], [0.37, 0.47, 47.56], [3.02, 4.9, 46.97], [0.38, 3.48, 46.4], [0.38, 7.07, 45.41], [3.02, 1.18, 45.04], [3.02, 4.86, 43.84], [0.38, 3.27, 43.19], [3.02, 7.83, 43.04], [0.38, 0.3, 42.33], [0.38, 5.75, 41.22], [3.02, 2.48, 40.93], [3.01, 7.93, 39.82], [0.37, 0.41, 39.11], [3.02, 4.96, 38.96], [0.38, 3.38, 38.24], [0.37, 7.04, 37.13], [3.02, 1.2, 36.85], [3.02, 4.85, 35.74], [0.38, 3.27, 35.02], [3.02, 7.83, 34.87], [0.38, 0.3, 34.16], [0.38, 5.75, 33.05], [3.02, 2.48, 32.76], [3.01, 7.93, 31.65], [0.37, 0.41, 30.94], [3.02, 4.96, 30.79], [0.39, 3.37, 30.14], [0.45, 7.19, 28.83], [3.27, 1.18, 28.59], [2.99, 4.72, 27.6], [0.22, 3.2, 26.96], [3.14, 7.71, 26.89], [1.25, 0.76, 25.21], [0.89, 6.14, 24.96]], "largest_force_eV_per_A": 0.055}, "notes_on_the_results": {"warnings": ["ZnSiO₃'s bare levels, and so the dipole, are those of its partly filled plane, and may be far from a real surface's. So may the line-up, where the crystals hardly bond.", "The joined cell has rearranged, moving an atom of Sr in Sr₂Si by 1.3 Å, and another search could end elsewhere.", "Alone, the slab of ZnSiO₃ has rearranged, moving an atom of Zn by 2.8 Å. Its bare levels are that slab's, and the work is measured against it.", "The method joins the film to the table's slab again only where under 0.5 J/m² of work is left, so this joined cell is the search's own, and may not be the lowest. A lower one would have a higher work, and could have another line-up and dipole.", "The comparison with measurements had each search's own bare slabs and joined cell, so it doesn't test a work that is found this way."]}, "run_times": ["structure search with the learned potential PET-MAD and D3 (116 atoms): 371 s on 16 vCPUs (Intel Xeon).", "r²SCAN+rVV10 potentials and edges of a bulk crystal in our DFT code, 2 runs (12 to 20 atoms): 6 to 7 s each on 16 vCPUs (AMD EPYC).", "HSE06 band edges of a bulk crystal in our DFT code, 2 runs (12 to 20 atoms): 10 to 13 s each on 16 vCPUs (AMD EPYC).", "r²SCAN+rVV10 relaxation of a slab in our DFT code, 3 runs (36 to 116 atoms): 55 to 596 s each on 16 vCPUs (Intel Xeon).", "r²SCAN+rVV10 single point of a slab in our DFT code, 3 runs (36 to 116 atoms): 32 to 117 s each on 16 vCPUs (Intel Xeon).", "r²SCAN+rVV10 single point of the table's slab in our DFT code (80 atoms): 18 s on 16 vCPUs (AMD EPYC).", "HSE06 band edges of ZnSiO₃, at listed points and over the zone, in our DFT code (20 atoms): 12 s on 16 vCPUs (AMD EPYC).", "HSE06 band edges of Sr₂Si, at listed points and over the zone, in our DFT code (12 atoms): 13 s on 16 vCPUs (Intel Xeon)."]}